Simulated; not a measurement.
{"film": "amorphous In–Ga–Zn oxide (In:Ga:Zn = 2:2:1)", "defect": "one Cl in place of an O", "series": "Cl atoms in place of O in amorphous In–Ga–Zn oxide (In:Ga:Zn = 2:2:1), from site to site", "method": "Plane-wave PAW DFT in our DFT code, at the one k-point (¼, ¼, ¼) and at the film's own fixed lattice. r²SCAN found the structures, with the middle of a smooth cutoff at 330 eV in the searches and then at 540 eV. HSE06, DD-PBE0 and HISS are single points at those structures, at 510 eV. DD-PBE0 has 1/ε∞ = 0.278 of exact exchange, by the film's calculated ε∞, and HISS is a double range-separated hybrid. An even number of electrons was relaxed without spin, and then tested for a lower magnetic state in r²SCAN, but not in the hybrids. \"HSE06, relaxed\" is no single point, but has each structure converged again in HSE06. At each charge DFT relaxed starting structures about the site. Where a first round of those gave a form of the wanted sort, with an even number of electrons, a learned potential proposed more. The lowest form of that sort was taken, which needn't be the lowest in the cell. Where hops were searched, it then settled, step by step, into any lower minimum that it reaches with its charge kept, either over less than 0.2 eV or, if that minimum is no hop away, by a way no higher than its lowest hop. The film wasn't annealed about it. At +1 it's the ion Cl⁻ at the chosen O's site, or within 2.5 Å of it. At −1, r²SCAN searched for a form that traps two further electrons on metals, of which one lies within 4.2 Å of that site or of the ion. Where there is none, or the level (+1/−1) lies over the conduction edge, it's a shallow donor as far as this search shows, and any such trap is at most metastable. Its starts had the ion at or beside its site, so that form and level are for an ion that has had no time to diffuse away. Parting into a neutral vacancy and a distant ion is often lower, and is estimated apart, where both were calculated. That adds the vacancy's formation energy to that of the added ion that is its cell's lowest in r²SCAN, with no interaction or barrier. Charge 0 wasn't searched, since all three traps of one electron that we tested gave it to the band in a larger cell. A hop moves the defect by over 1.5 Å, or changes which anions are bonded to each other. It keeps its charge all the way, and in r²SCAN has a barrier back of at least 0.15 eV. Ways on which the charge leaves for a band weren't aimed at, and don't count. A move of under 2.5 Å counts only if the ion both loses a metal and gains one. Changing places with an O was hardly searched. A hop may only cross the void that it's in, and leaving that can take several times as much, so the lowest doesn't show how mobile it is. Its hops were aimed at places between the film's atoms. Most leave its own site vacant, though an O may move in. Those by way of a second vacancy, which may be far lower, weren't searched. A hop's barrier is r²SCAN's highest saddle over the start, with no zero-point energy or correction for images. Where it has several, those within 0.1 eV of that one were tested too, and some lower ones, as where its prefactor is large. Its rate adds the waiting time over any of them that lengthens the wait by a quarter or more in some method. An untested one may still be the slowest. A rate is along that one way, and counts no time in any minimum but the start. A hop's end may fall further. A single hop may be undone, so these aren't the activation energies of diffusion. Climbing-image nudged elastic bands (NEBs) ran towards the likeliest neighbouring minima. A saddle was sought at each hump, and any that converged was relaxed down both sides, until saddles, or NEBs with no hump, joined the two ends, or a few rounds had run. The lowest hops found are given, with each sort of end in turn. Rates are from harmonic transition-state theory with quantum modes and no thermal expansion, times Skodje and Truhlar's tunnelling factor for a parabolic barrier. A prefactor is one saddle's rate divided by exp(−barrier/kT), so it includes the zero-point energy, which the barrier leaves out. Every method's rate has r²SCAN's prefactor, in which any other mode within 15 cm⁻¹ of zero counts as 15. The modes are the whole cell's, at the lower cutoff. Structures and charges are r²SCAN's. A way that was still unjoined after a few rounds of NEBs was dropped, unless those put it under every joined hop, in which case more were run. In, Ga and Zn count as bonded to O, F or N within 2.65, 2.35 and 2.5 Å, and to Cl within 0.35 more. Two anions are bonded within 2.1 Å, or 2.3 with Cl. A metal's count of O leaves out an added O₂. Its bond to O is broken or made if it passes that length by 0.15 Å on both sides.", "film's_making": "The film is modelled by 8 cubic, periodic and stoichiometric cells of 168 atoms, with no surface and no hydrogen of their own. A learned potential cooled each from a melt, at 10 K/ps from 1,900 to 700 K, at no pressure. r²SCAN relaxed the cells to zero pressure, though a cube keeps a shear stress of about 1 GPa, and aged them: it put a vacancy (neutral, and +2) or a proton at each O, or a hydride beside each metal atom, relaxed, undid that and relaxed again, and kept any form that was over 0.04 eV lower with no O–O or metal–metal bond. A wider search can still find lower ones. A sputtered or ALD film isn't made so, and its structure may differ.", "known_errors": "At 14 sites of seven such defects in two compositions, r²SCAN's search was repeated with about twice the starts and paths. Two, of F and Cl in an O's place, found lower starts and hadn't ended. Of the others' 14 lowest barriers, eight stayed within 0.05 eV, and six fell, by 3 to 23%, so a lower hop is often missed. Converged again in cells four times as large, in r²SCAN at the lower cutoff, 13 barriers moved by 0.06 eV (root mean square; 4% of their mean), and one of them by about 20%. Another, which moves 26 atoms, didn't converge there. At the same structures, 94 r²SCAN barriers, none of them O₂'s, differed in VASP by 0.05 eV (root mean square; 4% of their mean), and the oxide ion's by 9%. Against the RPA at the same structures, 131 barriers of F, Cl, N₂ and the oxide ion differed by 8% in r²SCAN, 4% in HSE06, 5% in DD-PBE0 and 14% in HISS (root mean squares, over their mean of 1.3 eV). These defects' prefactors weren't tested, and nor was the harmonic approximation.", "lab_check": "We know of no measured barrier or rate that is surely this defect's, so these values are unchecked.", "cell": {"atoms": "In28 Ga28 Zn14 O98", "side_Å": 12.82, "film's_density_g/cm³": 5.88}, "site": "cell 5, site 118 (Ga2Zn), an O that was chosen at random, apart from its cell's others", "charges": [{"charge": "+1", "start": {"it_is": "a chloride ion", "its_anions": [{"atom": "Cl", "its_metals_(and_how_many_O_each_has)": "Ga at 2.24 Å (3 O), Zn at 2.32 Å (3 O), Ga at 2.57 Å (5 O)", "Bader_charge_e": -0.62}]}, "search": "18 relaxations at neighbouring places, 23 NEBs and 17 saddles, some of which may be the same", "hops": [{"hop": "Cl moves to another place", "its_move_Å": 2.05, "its_metals": {"kept": "Zn", "lost": "Ga2", "gained": "InGa"}, "from_its_site_at_the_start_and_the_end_Å": [0.2, 2.2], "an_O_ends_within_1_Å_of_where_it_was": false, "saddles_on_the_way": 4, "film's_change": {"furthest_move": "Cl by 2.05 Å", "move_over_0.5_Å": "1 Cl, 10 O, 2 In, 2 Zn and 3 Ga", "bonds_broken": "4 In–O, 3 Ga–O and 4 Zn–O", "bonds_made": "4 In–O, 2 Ga–O and 3 Zn–O"}, "saddle": {"its_unstable_mode_moves_most": "O", "its_anions": [{"atom": "Cl", "its_metals_(and_how_many_O_each_has)": "Zn at 2.37 Å (3 O), In at 2.60 Å (4 O)", "Bader_charge_e": -0.64}], "moving_O's_metals": "Ga at 1.81 Å (5 O), Ga at 1.88 Å (5 O), Ga at 2.01 Å (5 O)", "atoms_within_3.5_Å_of_the_moving_O_xyz": "O 0.00 0.00 0.00; Ga 1.19 -0.02 1.36; Ga -1.35 -0.88 -0.98; Ga 0.81 0.86 -1.63; O 1.80 1.62 0.10; O -0.81 0.30 -2.32; Zn -1.81 0.23 1.94; O -2.68 -0.15 0.19; O 0.00 0.62 2.73; O -1.14 -2.60 -0.07; Cl 2.36 -1.30 -1.08; O 1.22 -1.83 2.06; In 0.77 3.38 0.02", "imaginary_wavenumber_cm⁻¹": 69}, "end": {"it_is": "a chloride ion", "its_anions": [{"atom": "Cl", "its_metals_(and_how_many_O_each_has)": "Ga at 2.47 Å (4 O), In at 2.58 Å (4 O), Zn at 2.69 Å (4 O)", "Bader_charge_e": -0.66}]}, "end_over_the_start_eV": {"r²SCAN": 1.19, "HSE06": 1.33, "DD-PBE0": 1.37, "HISS": 1.52, "HSE06, relaxed": 1.3}, "barrier_eV": {"r²SCAN": 1.69, "HSE06": 1.82, "DD-PBE0": 1.86, "HISS": 2.06, "HSE06, relaxed": 1.81}, "barrier's_range_across_methods": {"eV": 0.37, "percent_of_their_mean": 20}, "zero-point_change_eV": -0.05, "rates": {"100 °C": {"prefactor_THz": 230.0, "log10_of_the_rate_per_second": {"r²SCAN": -8.5, "HSE06": -10.2, "DD-PBE0": -10.8, "HISS": -13.4, "HSE06, relaxed": -10.1}, "range_in_decades": 5.0}, "250 °C": {"prefactor_THz": 210.0, "log10_of_the_rate_per_second": {"r²SCAN": -1.9, "HSE06": -3.2, "DD-PBE0": -3.6, "HISS": -5.5, "HSE06, relaxed": -3.1}, "range_in_decades": 3.5}, "400 °C": {"prefactor_THz": 210.0, "log10_of_the_rate_per_second": {"r²SCAN": 1.7, "HSE06": 0.7, "DD-PBE0": 0.4, "HISS": -1.1, "HSE06, relaxed": 0.7}, "range_in_decades": 2.8}}, "notes": ["Much of the cell rearranges on the way, so its barrier and prefactor may depend strongly on the cell's size."]}], "barriers_of_the_other_hops_that_were_found,_in_r²SCAN_at_the_lower_cutoff_eV": [3.41], "notes": ["r²SCAN's search also met a minimum 0.55 eV under the start, with the defect 3.2 Å away and 5 of the atoms moved by over 0.5 Å."]}], "note_on_the_runs": "A run of rough relaxations has up to four, with the time of all and the steps of the longest.", "run_times": ["rough r²SCAN relaxations of a search, in our DFT code, 5 runs (168 atoms): 498 to 998 s each on 4 vCPUs (AMD EPYC).", "rough r²SCAN bands, with their saddles and descents, in our DFT code, 23 runs (168 atoms): 349 to 5,933 s each on 4 vCPUs (AMD EPYC, Intel Xeon).", "r²SCAN saddle search and single point, in our DFT code (168 atoms): 324 s on 8 vCPUs (AMD EPYC).", "single points in HSE06, DD-PBE0, HISS, with the search for lower states, in our DFT code, 2 runs (168 atoms): 745 to 2,214 s each on 16 vCPUs (AMD EPYC).", "HSE06 saddle search and single point, in our DFT code (168 atoms): 2,038 s on 16 vCPUs (AMD EPYC).", "r²SCAN relaxation and single point, in our DFT code (168 atoms): 165 s on 8 vCPUs (AMD EPYC).", "HSE06 relaxation and single point, in our DFT code (168 atoms): 557 s on 16 vCPUs (AMD EPYC).", "the whole cell's rough r²SCAN force constants, by finite differences, in our DFT code, 2 runs (168 atoms): 192 to 195 s each on one H100."]}